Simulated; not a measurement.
{"formula": "Sr2SnS4", "space_group": "Pnma", "property": "effective masses", "method": {"name": "r²SCAN+rVV10 without spin–orbit coupling or phonons, as the bare bands' conductivity masses, averaged over each edge's carriers at 300 K", "program": "The DFT code and BoltzTraP2 26.3.1", "known_error": "In our tests against HSE06 with spin–orbit coupling, r²SCAN's mean masses were 8% off for the electrons of 12 semiconductors and 13% off for the holes of nine, which were mostly too light."}, "notes": ["A carrier's mass is the harmonic mean over directions.", "The distance to the next band is the least at one k-point, among the states within 0.1 eV of the edge.", "Spin–orbit coupling on its heavy atoms can change the masses markedly.", "The remaining notes are on the crystal's structure and ground state.", "The gap in r²SCAN+rVV10 is typically 20 to 30% too narrow, by our tests."], "structure": {"cell": {"a": 14.446, "b": 8.673, "c": 6.719}, "sites": [["Sr", "4a", 0, 0, 0], ["Sr", "4c", 0.2249, 0.25, 0.4839], ["Sn", "4c", 0.4049, 0.25, 0.9131], ["S", "4c", 0.058, 0.25, 0.7305], ["S", "4c", 0.4072, 0.25, 0.2661], ["S", "8d", 0.1702, 0.5337, 0.2571]], "relaxed_in": "r²SCAN+rVV10", "starting_structure": "a guess, made by putting other elements into another crystal's structure, and relaxing or resizing it with learned potentials"}, "values": {"electron_mass_mₑ": 0.64, "electron_masses_by_direction_mₑ": {"along c": 0.53, "along b": 0.56, "along a": 0.99}, "electron_density_of_states_mass_mₑ": 0.64, "effective_density_of_conduction_states_at_300_K_per_cm3": 1.3e+19, "conduction_bottom_at": "Γ", "distance_to_the_next_conduction_band_eV": 0.0, "hole_mass_mₑ": 2.4, "hole_masses_by_direction_mₑ": {"along b": 1.4, "along a": 3.0, "along c": 4.6}, "hole_density_of_states_mass_mₑ": 3.8, "effective_density_of_valence_states_at_300_K_per_cm3": 1.8e+20, "valence_top_at": "Γ", "distance_to_the_next_valence_band_eV": 0.0}, "ground_state": {"method": "r²SCAN+rVV10", "program": "dft", "energy_above_hull_meV_per_atom": 22, "magnetic_order": "none"}, "run_times": {"this_property": ["r²SCAN+rVV10 single point with band energies, 6 runs (28 atoms, 12 k-points): from 7 s (bands at 5 k-points) to 76 s (bands at 320 k-points) on 16 vCPUs (AMD EPYC), summing to 4.3 min.", "BoltzTraP2, band interpolation and Boltzmann transport (28 atoms, 15 bands, 333 irreducible k-points): 10 s on 4 vCPUs (AMD EPYC).", "Together these used 69 vCPU-minutes."]}}